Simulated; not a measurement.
{"reaction": "HfCp2Cl2 + Si(NH2)4 → Hf(NHSi(NH2)3)Cp2Cl + HCl", "site": "Si(NH2)4 stands for an amino group. The surface is silicon nitride.", "what": "Exchange. It breaks Hf–Cl and H–N, and makes Hf–N and H–Cl.", "abbreviations": {"Cp": "cyclopentadienyl, C5H5"}, "about": "In area-selective deposition, unwanted growth often starts at a few sites or flaws of the surface that should stay bare. This is one first reaction at such a site, of a precursor, a fragment of one, an inhibitor, a co-reactant or a by-product. The second reactant is a small molecule that stands for one site of a surface, and its other groups only cap the bonds that would go on into the solid. It's free in the gas, so it lacks the solid's stiffness, crowding and neighbouring sites, and a cap that bends round and binds can set a value or a trend. Each molecule is taken as a monomer, though some dimerise, as many of Al's do. The entropies and rates are those of two free molecules, so they don't give a chance of sticking to a surface. The reaction was listed by rule, so the same pair may react faster in another way, and its molecules may never have been made. A complex may be held by a cap, and needn't be the lowest. Formulas show which atoms were joined at the start, and no multiple bonds.", "method": {"program": "PySCF 2.15.1, in Gaussian basis sets with density fitting. Elements beyond Kr have scalar-relativistic core potentials, and lighter ones no relativity.", "search": "The learned potential OrbMol-v2 searched each molecule's shapes, conformers and spins. It sought the path from random guesses with the bonds half made, and by drawing the free molecules together, and followed each saddle down on both sides. Isomers of one complex are taken to interconvert freely.", "structures": "The lowest few forms of each molecule and the lowest path's saddles were relaxed in ωB97X-D3(BJ), in def2-TZVP with def2-SVP on C and H. So were that path's intermediates, and the reactants' complex and the deepest one where the potential binds them by over 34 kJ/mol, in one whole spin. That functional also gave the harmonic vibrations (by finite differences), the dipoles, the Mayer bond orders and the Hirshfeld charges, whose free atoms are spherical, spin-restricted Hartree–Fock ones.", "energies": "Single points on those structures in def2-TZVPD, with no counterpoise correction. ωB97M-V is the main method, and each molecule has the spin that is lowest in it. Open shells are unrestricted, and so is a singlet saddle, pair's complex or molecule with a partly filled d shell, where ωB97X-D3(BJ) finds that lower. Those states were tested for stability only in that functional, from which the others start. The d⁰ molecules of Cr, Ru and Os were tested too, unless a doubt says otherwise, but are taken as open shells only where all four functionals prefer that by 8 kJ/mol or more, since exact exchange favours it. Other singlet molecules are restricted and untested. r²SCAN has no exact exchange, and usually puts barriers too low. Spin–orbit coupling is left out, but for the levels of free O, OH and halogen atoms, which are from separate first-order PBE0 runs in our DFT code.", "thermal_terms": "Ideal gases at 1 bar, of rigid rotors with unscaled harmonic vibrations, each in one conformer. The entropy of modes under about 100 cm⁻¹ is damped by Grimme's formula. All the methods share these terms."}, "known_errors": ["Against measurements on small molecules, ωB97M-V missed three of our five marks. Its reaction enthalpies are off by 7 kJ/mol on average (8%) in 27 cases with no transition metal, which passed, and by 20 (24%) in 14 with one, which missed. Its 16 rates of abstraction are off threefold on average, which passed. Its 12 other rates are off twentyfold, and their changes between like cases by 106%, which missed. The worst are its only two of transition metals: Ti(NMe2)4 with NH3 is ten million times too slow, for no known reason, and Fe(CO)4 with H2, which changes spin, 20,000 times too fast. Its 20 activation energies are off by 7 kJ/mol (42%), which missed. In that order CCSD(T), which lacks that Ti case, is off by 6%, 16%, elevenfold, eightfold and 21%. Four more cases have no calculated rate. Nearly all the rates are of silanes and germanes, and none is of Mo, W, Ru, Rh or Ir, nor of an exchange between centres, a silylation, an addition to an oxo or a transfer of O.", "In 47 random cases with a rate, most of them small, a separate search from other random starts gave one over ten times higher in 1 (2%), by 300,000 times, and over ten times lower in 2.", "DFT refines only the potential's lowest saddle for a stage, unless that fails. ", "No site's model was checked against a measurement on a surface. So a small difference between two sites may be chance."], "molecules": {"HfCp2Cl2": {"spin": "singlet", "reacting_bonds": ["Hf–Cl 2.41 Å, order 1.03"], "charges_e": ["Hf +0.51"], "dipole_D": 4.73, "symmetry_number": 2}, "Si(NH2)4": {"spin": "singlet", "reacting_bonds": ["H–N 1.01 Å, order 0.95"], "dipole_D": 0.01, "symmetry_number": 4}, "Hf(NHSi(NH2)3)Cp2Cl": {"spin": "singlet", "reacting_bonds": ["Hf–N 2.06 Å, order 1.08"], "charges_e": ["Hf +0.56"], "dipole_D": 2.71, "symmetry_number": 1}, "HCl": {"spin": "singlet", "reacting_bonds": ["H–Cl 1.28 Å, order 0.99"], "dipole_D": 1.26, "symmetry_number": 1}}, "reaction_enthalpy_at_298_K_kJ_mol": {"ωB97M-V": 80.1, "PW6B95-D3(BJ)": 81.2, "PBE0-D3(BJ)": 82.9, "r²SCAN-D4": 83.4, "range": "3.3 kJ/mol, 4% of their mean size", "signs": "agree"}, "of_which_zero_point_kJ_mol": -11.3, "reaction_entropy_at_298_K_J_mol_K": -30.5, "ωB97M-V_reaction_free_energy_at_1_bar_kJ_mol": {"100 °C": 92.1, "200 °C": 96.0, "300 °C": 99.8, "400 °C": 103.7}, "paths": [{"whole_spin": "singlet", "tries": 248, "path": "The lowest found, which DFT didn't confirm whole, so it has no rate. A lower one may exist.", "stages": [{"no_saddle_in_DFT": "The potential has one between the reactants' complex and the products' complex. DFT converged no saddle from it.", "electronic_energy_of_the_potentials_saddle_over_the_free_reactants_kJ_mol": {"ωB97M-V": 43.0, "PW6B95-D3(BJ)": 43.4, "PBE0-D3(BJ)": 34.0, "r²SCAN-D4": 36.8, "range": "9.4 kJ/mol, 24% of their mean size", "signs": "agree"}}], "lowest_complexes_found": [{"what": "the reactants' complex", "enthalpy_over_the_free_reactants_at_298_K_kJ_mol": {"ωB97M-V": -31.9, "PW6B95-D3(BJ)": -35.5, "PBE0-D3(BJ)": -29.0, "r²SCAN-D4": -21.2, "range": "14.3 kJ/mol, 49% of their mean size", "signs": "agree"}, "entropy_at_298_K_J_mol_K": -183.1, "parting": ["Hf–Cl 2.59 Å, order 0.84", "H–N 1.02 Å, order 0.88"], "forming": ["Hf–N 2.38 Å, order 0.51", "H–Cl 2.47 Å, order 0.02"], "charge_on_the_first_reactants_atoms_e": -0.13}]}], "run_times": ["search over shapes, conformers and spins, with the learned potential OrbMol-v2, 3 runs (2 to 23 atoms): 10 to 182 s each on 4 vCPUs (AMD EPYC).", "ωB97X-D3(BJ) relaxations and vibrations, and single points in four functionals, in PySCF (23 atoms): 2,091 s on 16 vCPUs (AMD EPYC).", "ωB97X-D3(BJ) relaxations and vibrations, and single points in four functionals, in PySCF (13 atoms): 249 s on 8 vCPUs (AMD EPYC).", "search over shapes, conformers and spins, with the learned potential OrbMol-v2 (34 atoms): 218 s on 16 vCPUs (Intel Xeon).", "ωB97X-D3(BJ) relaxations and vibrations, and single points in four functionals, in PySCF (34 atoms): 6,358 s on 32 vCPUs (AMD EPYC).", "ωB97X-D3(BJ) relaxations and vibrations, and single points in four functionals, in PySCF (2 atoms): 8 s on 4 vCPUs (AMD EPYC).", "search for a reaction's path, with the learned potential OrbMol-v2, 2 runs (36 atoms): 3,833 to 4,627 s each on 16 vCPUs (AMD EPYC).", "ωB97X-D3(BJ) saddle search and vibrations, and single points in four functionals, in PySCF (36 atoms): 50,996 s on 32 vCPUs (AMD EPYC).", "ωB97X-D3(BJ) relaxation of a complex, its vibrations, and single points in four functionals, in PySCF (36 atoms): 10,088 s on 32 vCPUs (AMD EPYC)."]}